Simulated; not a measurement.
{"material": "P4₂/mnm IrO₂(100) on I-42d SiO₂(101)", "family": "metals on semiconductors and insulators", "design": {"substrate": "SiO2 I-42d", "film": "IrO2", "fit": 1}, "method": "One abrupt interface between two stoichiometric slabs in vacuum, at 0 K, with the film strained to the substrate. Indices are on the axes of each space group's standard setting. Each crystal was relaxed beforehand in r²SCAN+rVV10 in VASP. The learned potential PET-MAD ranked its faces and endings, and with D3 chose the arrangement, and but for magnetic metals and some other magnets set the film's thinning and inner displacements and each slab's far face, which DFT holds as they are. r²SCAN+rVV10 in our DFT code (PAW, 480 eV, dipole correction) relaxed up to 6 Å on each side of the interface, and the same atoms of each slab alone, for up to three pairs of endings. The values are those of the pair with the highest work of separation less the cost of its two cuts, which is the potential's less what the bare slabs gain in DFT. That pair's bare substrate is then looked up in a table, made once beforehand, of the slabs that this library's calculations relaxed for the same cut of that face. The lowest in the same cell and on the same k-mesh is taken, unless one on another mesh, or in a smaller cell that tiles this one, is clearly lower. Any with more paired anions is passed over. The table's slab is run as it stands, in this cell and on this k-mesh, and here it's 0.64 J/m² lower than the search's own. So the work of separation, the substrate's bare levels and the dipole are that slab's. The bare film is the search's own, and may not be its lowest. The field that carries the joined cell's band edges to the interface is still fitted with the search's own slab. Band edges are those of the unstrained bulk crystals in HSE06, plus any spin–orbit shift, lined up by the atoms' potentials in each slab's middle, and followed to the interface along any field there.", "check_against_measurements": {"summary": "The barriers were compared with published measurements on 249 pairs, whatever face was measured and with a pair's two barriers related by its measured gap, and were 0.45 eV off for electrons and 0.53 for holes (root mean square), with the largest misses on wide gaps. Their differences between two substrates under one metal beat predicting none, though for electrons only narrowly without the gaps of over 5 eV, but those between two metals on one substrate didn't: they were 0.44 eV off against 0.38, though 70% of those measured at 0.2 eV or more had the right sign. The works were compared with those of 62 pairs, mostly from liquid drops on ceramics or glass and then raised by 28% (the median by which the solid metals' calculated surface energies exceed their liquids' measured surface tensions), and were 0.76 J/m² too high on average, most of all on nitrides, SiC and diamond, and their differences were worse than predicting none (1.04 against 0.54 J/m²). The dipole is unchecked. Where two metals' barriers were calculated to differ by 0.65 eV or more, the measured difference was typically a third of that, so a ranking of metals is the calculation's, and may not hold in real contacts. The 25 electron barriers that were calculated at 0.6 eV or less, with 1.5 eV or more for holes, were 0.5 eV too low on average. About a fifth of the library was added after this comparison: most of its magnets, ordered alloys and semimetals, every crystal of over 24 atoms, and those with Pr, Nd or a noble gas. Eleven electron barriers with those metals, seven of them Cr's, were then 0.77 eV off, or 0.43 without Cr on BN, which was 2.2 eV too low. Three more were stopped unfinished.", "properties": {"electron barrier": {"bar": "missed, with an error in a change of substrate of 0.63 eV, against a bar of 0.40 and 1.31 for predicting no change", "least_change_taken_as_resolved": "0.65 eV"}, "hole barrier": {"bar": "missed, with an error in a change of substrate of 0.80 eV, against a bar of 0.40 and 1.71 for predicting no change", "least_change_taken_as_resolved": "0.8 eV"}}, "failed": {"a barrier's change between two metals on one substrate": "an error of 0.44 eV, against a bar of 0.40 and 0.38 for predicting no change", "work of separation": "an error in a change of 1.04 J/m², against a bar of 0.45 and 0.54 for predicting no change"}}, "known_limit": "Against measurements of liquid metals on crystals with a gap, this method's works of separation did worse than predicting no change. They are those of ideal, clean faces, and can be many times the measured ones, above all on diamond, SiC and nitrides. Our DFT code often warns that a k-mesh, which is shifted off Γ, lacks the crystal's symmetry. For 107 bulk crystals with that warning, the HSE06 gaps were within 0.1 eV of VASP's. Its effect on the slabs is untested.", "warnings": ["Nothing tests how far the two crystals would react in time, or whether this interface could be grown. Other faces, endings or oxygen contents can give very different values."], "caution": "Some of these results are doubtful; see the notes after them.", "substrate": {"formula": "SiO2", "space_group": "I-42d", "lattice_lengths_A": [4.886, 4.886, 7.298], "face": "(101)", "cells_in_the_ending": 2, "outer_planes_before_relaxing": "O, O at 0.4 Å, Si₂O at 0.9 Å, O₂ at 2.5 Å", "on_the_relaxed_bare_face": "each element's outermost atom lies at a depth of 0.0 Å for O and 1.2 Å for Si", "hse06_gap_eV": 7.83, "r2scan_rvv10_gap_without_spin_orbit_coupling_eV": 6.53, "spin_orbit_coupling_included": false, "bare_ionisation_energy_eV": 9.6, "bare_electron_affinity_eV": 1.77}, "film": {"formula": "IrO2", "space_group": "P4_2/mnm", "lattice_lengths_A": [4.47, 4.47, 3.159], "face": "(100)", "cells_in_the_ending": 1, "outer_planes_before_relaxing": "O, Ir at 0.9 Å, O at 1.7 Å, O at 2.2 Å", "on_the_relaxed_bare_face": "each element's outermost atom lies at a depth of 0.0 Å for O and 0.9 Å for Ir", "note": "The lattice lengths are the unstrained crystal's, and the bare levels the strained film's.", "bare_work_function_eV": 6.25}, "fit": "6 cells of IrO₂(100) on 4 of SiO₂(101), with [010] along [10-1], in 85.8 Å² and 228 atoms; the film is strained by +3.1% and −1.8% in the plane and −0.2% along its normal", "values": {"electron_barrier_eV": null, "hole_barrier_eV": null, "work_of_separation_J_per_m2": 1.92, "shortest_distance_across_A": 1.63, "interface_dipole_eV": -0.19}, "standard_errors": {"electron_barrier_eV": null, "hole_barrier_eV": null, "interface_dipole_eV": 0.24}, "definitions": {"electron_barrier_eV": "The substrate's conduction edge less the Fermi level.", "hole_barrier_eV": "The Fermi level less the substrate's valence edge.", "work_of_separation_J_per_m2": "The energy to part the interface into two relaxed slabs, with the film still strained.", "shortest_distance_across_A": "The shortest distance between an atom of the substrate and one of the film.", "interface_dipole_eV": "How far joining raises the film's levels against the substrate's, from where a common vacuum level puts them.", "standard_errors": "Rough allowances for tied endings, a field in a slab, charge in r²SCAN's bands or a semimetal's gap on the k-mesh. They aren't statistical, and leave out the method's own error."}, "search": ["the learned potential PET-MAD, with D3's dispersion, relaxed 32 placings of 2 pairs of endings, and has a work of separation of 2.19 J/m² for this one, against its own bare slabs", "SiO₂(101) is made neutral by a partly filled outer plane, and ends, before relaxing and in 2 cells of its face, in O, O at 0.4 Å, Si₂O at 0.9 Å, O₂ at 2.5 Å", "IrO₂ ends, before relaxing and in one cell of its face, in O, Ir at 0.9 Å, O at 1.7 Å, O at 2.2 Å"], "other_endings": null, "bonding": "shortest distance across 1.63 Å (O–Si, the film's atom first); contacts within 1.17 times their covalent radii and 0.7 Å of both atoms' shortest: O–Si 5.8 per nm² at 1.63–1.70 Å, Ir–O 5.8 per nm² at 1.88–2.37 Å", "structure": {"cell_A": [[0.0, 8.782, 0.0], [-9.771, 0.0, 0.0], [0.0, 0.0, 48.0]], "symbols": "O O O Si Si O O Si Si O O O O O O Si Si O O Si Si O O O O O O Si Si O O Si Si O O O O O O Si Si O O Si Si O O O O O O Si Si O O Si Si O O O O O O Si Si O O Si Si O O O O O O Si Si O O Si Si O O O O O O Si Si O O Si Si O O O O O O Si Si O O Si Si O O O O O O Si Si O O Si Si O O O O Ir O O Ir O O Ir O O Ir O O Ir O O Ir O O Ir O O Ir O O Ir O O Ir O O Ir O O Ir O O Ir O O Ir O O Ir O O Ir O O Ir O O Ir O O Ir O O Ir O O Ir O O Ir O O Ir O O Ir O O Ir O O Ir O O Ir O O Ir O O Ir O O Ir O O Ir O O Ir O O Ir O O Ir O O Ir O O Ir O", "substrate_atoms": 120, "positions_from_the_learned_potential_A": [[-1.42, 1.86, 6.84], [-3.35, 0.35, 8.15], [-1.02, 0.23, 9.03], [-1.97, 1.29, 8.13], [-9.27, 8.67, 9.22], [-2.31, 2.36, 9.39], [-4.33, 7.13, 9.73], [-5.05, 6.5, 11.06], [-2.66, 2.09, 10.9], [-1.39, 5.45, 10.91], [-3.96, 0.89, 10.83], [-3.1, 3.45, 11.63], [-0.75, 7.8, 11.84], [-3.85, 5.88, 11.92], [-1.5, 1.5, 11.85], [-2.54, 4.96, 11.95], [-0.25, 0.53, 12.03], [-1.92, 5.1, 13.43], [-4.36, 0.71, 13.43], [-4.89, 0.63, 14.95], [-2.44, 5.02, 14.95], [-1.22, 8.36, 15.02], [-3.66, 3.97, 15.02], [-2.97, 6.46, 15.46], [-0.53, 2.07, 15.46], [-3.66, 0.16, 15.9], [-1.22, 4.56, 15.9], [-2.44, 7.9, 15.97], [-0.0, 3.5, 15.97], [-1.92, 7.82, 17.49], [-4.36, 3.43, 17.49], [-4.89, 3.35, 19.01], [-2.44, 7.74, 19.01], [-1.22, 2.3, 19.08], [-3.66, 6.69, 19.08], [-2.97, 0.39, 19.52], [-0.53, 4.78, 19.52], [-3.66, 2.88, 19.96], [-1.22, 7.27, 19.96], [-2.44, 1.83, 20.03], [-0.0, 6.22, 20.03], [-1.92, 1.75, 21.55], [-4.36, 6.14, 21.55], [-4.74, 6.11, 23.13], [-2.29, 1.77, 23.12], [-1.14, 5.15, 23.17], [-3.38, 0.63, 23.43], [-2.82, 3.2, 23.67], [-0.4, 7.65, 23.62], [-3.5, 5.67, 24.11], [-0.9, 1.48, 23.86], [-2.26, 4.62, 24.2], [-9.65, 0.29, 24.18], [-1.47, 4.48, 25.63], [-4.64, 8.68, 25.7], [-3.87, 8.28, 27.05], [-1.07, 3.89, 27.09], [-2.24, 2.88, 27.47], [-2.26, 8.73, 26.44], [-3.02, 6.92, 27.5], [-6.3, 1.86, 6.84], [-8.24, 0.35, 8.15], [-5.91, 0.23, 9.03], [-6.86, 1.29, 8.13], [-4.39, 8.67, 9.22], [-7.19, 2.36, 9.39], [-9.21, 7.13, 9.73], [-0.16, 6.5, 11.06], [-7.55, 2.09, 10.9], [-6.27, 5.45, 10.91], [-8.85, 0.89, 10.83], [-7.99, 3.45, 11.63], [-5.64, 7.8, 11.84], [-8.73, 5.88, 11.92], [-6.38, 1.5, 11.85], [-7.43, 4.96, 11.95], [-5.13, 0.53, 12.03], [-6.8, 5.1, 13.43], [-9.24, 0.71, 13.43], [0.0, 0.63, 14.95], [-7.33, 5.02, 14.95], [-6.11, 8.36, 15.02], [-8.55, 3.97, 15.02], [-7.86, 6.46, 15.46], [-5.41, 2.07, 15.46], [-8.55, 0.16, 15.9], [-6.11, 4.56, 15.9], [-7.33, 7.9, 15.97], [-4.89, 3.5, 15.97], [-6.8, 7.82, 17.49], [-9.24, 3.43, 17.49], [0.0, 3.35, 19.01], [-7.33, 7.74, 19.01], [-6.11, 2.3, 19.08], [-8.55, 6.69, 19.08], [-7.86, 0.39, 19.52], [-5.41, 4.78, 19.52], [-8.55, 2.88, 19.96], [-6.11, 7.27, 19.96], [-7.33, 1.83, 20.03], [-4.89, 6.22, 20.03], [-6.8, 1.75, 21.55], [-9.24, 6.14, 21.55], [-9.7, 6.2, 23.09], [-7.16, 1.73, 23.12], [-5.94, 5.05, 23.4], [-8.24, 0.58, 23.46], [-7.77, 3.18, 23.5], [-5.26, 7.6, 23.47], [-8.44, 5.72, 23.96], [-5.82, 1.4, 23.93], [-7.31, 4.59, 24.11], [-4.76, 0.19, 24.14], [-7.16, 4.38, 25.7], [-9.52, 0.31, 25.79], [-0.74, 8.54, 26.96], [-7.58, 3.87, 27.13], [-9.21, 3.33, 27.27], [-5.42, 7.4, 27.64], [-9.62, 7.29, 27.48], [-9.1, 7.65, 41.16], [-0.96, 8.22, 40.21], [-9.1, 0.35, 39.39], [-0.95, 6.94, 38.8], [-9.1, 6.08, 37.98], [-0.95, 0.84, 37.13], [-9.1, 7.43, 36.57], [-0.95, 8.27, 35.73], [-9.1, 0.32, 34.89], [-0.95, 6.91, 34.33], [-9.09, 6.08, 33.49], [-0.95, 0.84, 32.66], [-9.1, 7.42, 32.06], [-0.97, 8.27, 31.24], [-9.08, 0.34, 30.41], [-1.04, 6.9, 29.84], [-9.2, 6.1, 28.98], [-0.84, 0.8, 28.27], [-9.1, 3.26, 41.16], [-0.96, 3.83, 40.21], [-9.1, 4.74, 39.39], [-0.95, 2.55, 38.8], [-9.1, 1.69, 37.98], [-0.95, 5.24, 37.13], [-9.1, 3.04, 36.57], [-0.95, 3.88, 35.73], [-9.1, 4.71, 34.89], [-0.95, 2.52, 34.33], [-9.09, 1.67, 33.49], [-0.95, 5.23, 32.67], [-9.08, 3.03, 32.1], [-0.93, 3.88, 31.28], [-9.08, 4.75, 30.42], [-0.97, 2.56, 29.87], [-9.04, 1.73, 29.1], [-1.06, 5.08, 28.23], [-2.58, 7.65, 41.16], [-4.21, 8.22, 40.21], [-2.59, 0.35, 39.39], [-4.21, 6.94, 38.8], [-2.58, 6.08, 37.98], [-4.21, 0.84, 37.13], [-2.58, 7.43, 36.57], [-4.21, 8.27, 35.73], [-2.58, 0.32, 34.89], [-4.21, 6.91, 34.33], [-2.58, 6.07, 33.5], [-4.21, 0.84, 32.66], [-2.58, 7.43, 32.1], [-4.21, 8.28, 31.26], [-2.6, 0.34, 30.43], [-4.23, 6.87, 29.92], [-2.71, 5.96, 29.06], [-4.12, 0.8, 28.13], [-2.58, 3.26, 41.16], [-4.21, 3.83, 40.21], [-2.59, 4.74, 39.39], [-4.21, 2.55, 38.8], [-2.58, 1.69, 37.98], [-4.21, 5.24, 37.13], [-2.58, 3.04, 36.57], [-4.21, 3.88, 35.73], [-2.58, 4.71, 34.89], [-4.21, 2.52, 34.33], [-2.58, 1.67, 33.5], [-4.22, 5.22, 32.66], [-2.58, 3.02, 32.11], [-4.22, 3.85, 31.26], [-2.57, 4.71, 30.51], [-4.17, 2.52, 29.82], [-2.53, 1.68, 29.0], [-4.29, 4.99, 28.46], [-5.84, 7.65, 41.16], [-7.47, 8.22, 40.21], [-5.84, 0.35, 39.39], [-7.47, 6.94, 38.8], [-5.84, 6.08, 37.98], [-7.47, 0.84, 37.13], [-5.84, 7.43, 36.57], [-7.47, 8.27, 35.73], [-5.84, 0.32, 34.89], [-7.47, 6.91, 34.33], [-5.84, 6.07, 33.49], [-7.46, 0.82, 32.66], [-5.85, 7.42, 32.08], [-7.47, 8.27, 31.21], [-5.81, 0.36, 30.42], [-7.52, 7.0, 29.72], [-5.78, 6.11, 28.96], [-6.54, 2.66, 27.44], [-5.84, 3.26, 41.16], [-7.47, 3.83, 40.21], [-5.84, 4.74, 39.39], [-7.47, 2.55, 38.8], [-5.84, 1.69, 37.98], [-7.47, 5.24, 37.13], [-5.84, 3.04, 36.57], [-7.47, 3.88, 35.73], [-5.84, 4.71, 34.89], [-7.47, 2.52, 34.33], [-5.84, 1.68, 33.5], [-7.47, 5.24, 32.66], [-5.85, 3.03, 32.1], [-7.46, 3.89, 31.27], [-5.88, 4.74, 30.44], [-7.43, 2.53, 29.86], [-5.87, 1.71, 29.0], [-7.5, 5.18, 28.13]], "relaxed_positions_A": [[-1.42, 1.86, 6.84], [-3.35, 0.35, 8.15], [-1.02, 0.23, 9.03], [-1.97, 1.29, 8.13], [-9.27, 8.67, 9.22], [-2.31, 2.36, 9.39], [-4.33, 7.13, 9.73], [-5.05, 6.5, 11.06], [-2.66, 2.09, 10.9], [-1.39, 5.45, 10.91], [-3.96, 0.89, 10.83], [-3.1, 3.45, 11.63], [-0.75, 7.8, 11.84], [-3.85, 5.88, 11.92], [-1.5, 1.5, 11.85], [-2.54, 4.96, 11.95], [-0.25, 0.53, 12.03], [-1.92, 5.1, 13.43], [-4.36, 0.71, 13.43], [-4.89, 0.63, 14.95], [-2.44, 5.02, 14.95], [-1.22, 8.36, 15.02], [-3.66, 3.97, 15.02], [-2.97, 6.46, 15.46], [-0.53, 2.07, 15.46], [-3.66, 0.16, 15.9], [-1.22, 4.56, 15.9], [-2.44, 7.9, 15.97], [0.0, 3.5, 15.97], [-1.92, 7.82, 17.49], [-4.36, 3.43, 17.49], [-4.89, 3.35, 19.01], [-2.44, 7.74, 19.01], [-1.22, 2.3, 19.08], [-3.66, 6.69, 19.08], [-2.97, 0.39, 19.52], [-0.53, 4.78, 19.52], [-3.66, 2.88, 19.96], [-1.22, 7.27, 19.96], [-2.44, 1.83, 20.03], [0.0, 6.22, 20.03], [-1.92, 1.75, 21.55], [-4.36, 6.14, 21.55], [-4.73, 6.11, 23.14], [-2.29, 1.77, 23.13], [-1.13, 5.14, 23.17], [-3.38, 0.63, 23.42], [-2.82, 3.2, 23.66], [-0.41, 7.65, 23.61], [-3.48, 5.68, 24.1], [-0.9, 1.48, 23.85], [-2.25, 4.62, 24.21], [-9.65, 0.29, 24.18], [-1.46, 4.47, 25.63], [-4.63, 8.68, 25.7], [-3.89, 8.26, 27.07], [-1.09, 3.89, 27.11], [-2.27, 2.89, 27.49], [-2.25, 8.71, 26.45], [-2.99, 6.9, 27.45], [-6.3, 1.86, 6.84], [-8.24, 0.35, 8.15], [-5.91, 0.23, 9.03], [-6.86, 1.29, 8.13], [-4.39, 8.67, 9.22], [-7.19, 2.36, 9.39], [-9.21, 7.13, 9.73], [-0.16, 6.5, 11.06], [-7.55, 2.09, 10.9], [-6.27, 5.45, 10.91], [-8.85, 0.89, 10.83], [-7.99, 3.45, 11.63], [-5.64, 7.8, 11.84], [-8.73, 5.88, 11.92], [-6.38, 1.5, 11.85], [-7.43, 4.96, 11.95], [-5.13, 0.53, 12.03], [-6.8, 5.1, 13.43], [-9.24, 0.71, 13.43], [0.0, 0.63, 14.95], [-7.33, 5.02, 14.95], [-6.11, 8.36, 15.02], [-8.55, 3.97, 15.02], [-7.86, 6.46, 15.46], [-5.41, 2.07, 15.46], [-8.55, 0.16, 15.9], [-6.11, 4.56, 15.9], [-7.33, 7.9, 15.97], [-4.89, 3.5, 15.97], [-6.8, 7.82, 17.49], [-9.24, 3.43, 17.49], [0.0, 3.35, 19.01], [-7.33, 7.74, 19.01], [-6.11, 2.3, 19.08], [-8.55, 6.69, 19.08], [-7.86, 0.39, 19.52], [-5.41, 4.78, 19.52], [-8.55, 2.88, 19.96], [-6.11, 7.27, 19.96], [-7.33, 1.83, 20.03], [-4.89, 6.22, 20.03], [-6.8, 1.75, 21.55], [-9.24, 6.14, 21.55], [-9.7, 6.19, 23.09], [-7.16, 1.73, 23.12], [-5.93, 5.05, 23.42], [-8.25, 0.59, 23.44], [-7.76, 3.18, 23.49], [-5.26, 7.6, 23.46], [-8.42, 5.73, 23.95], [-5.82, 1.39, 23.93], [-7.3, 4.6, 24.12], [-4.76, 0.19, 24.15], [-7.19, 4.38, 25.71], [-9.51, 0.32, 25.78], [-0.72, 8.54, 26.96], [-7.6, 3.86, 27.15], [-9.22, 3.3, 27.29], [-5.43, 7.38, 27.63], [-9.59, 7.3, 27.48], [-9.09, 7.64, 41.14], [-0.95, 8.21, 40.19], [-9.1, 0.35, 39.36], [-0.95, 6.94, 38.78], [-9.09, 6.07, 37.96], [-0.95, 0.84, 37.11], [-9.09, 7.43, 36.55], [-0.95, 8.26, 35.71], [-9.09, 0.31, 34.87], [-0.95, 6.9, 34.31], [-9.09, 6.08, 33.47], [-0.94, 0.84, 32.64], [-9.09, 7.42, 32.04], [-0.96, 8.27, 31.22], [-9.07, 0.34, 30.39], [-1.03, 6.89, 29.81], [-9.19, 6.09, 28.99], [-0.83, 0.82, 28.25], [-9.09, 3.25, 41.14], [-0.95, 3.82, 40.19], [-9.1, 4.74, 39.36], [-0.95, 2.54, 38.78], [-9.09, 1.68, 37.96], [-0.95, 5.23, 37.11], [-9.09, 3.03, 36.55], [-0.95, 3.87, 35.71], [-9.09, 4.7, 34.87], [-0.95, 2.51, 34.31], [-9.09, 1.67, 33.48], [-0.95, 5.24, 32.65], [-9.08, 3.04, 32.08], [-0.94, 3.87, 31.26], [-9.07, 4.73, 30.41], [-0.96, 2.55, 29.86], [-9.03, 1.73, 29.06], [-1.04, 5.09, 28.23], [-2.58, 7.64, 41.14], [-4.21, 8.21, 40.19], [-2.58, 0.35, 39.36], [-4.21, 6.94, 38.78], [-2.58, 6.07, 37.96], [-4.21, 0.84, 37.11], [-2.58, 7.43, 36.55], [-4.21, 8.26, 35.71], [-2.58, 0.31, 34.87], [-4.2, 6.9, 34.31], [-2.58, 6.06, 33.48], [-4.2, 0.85, 32.65], [-2.57, 7.43, 32.08], [-4.21, 8.28, 31.26], [-2.59, 0.33, 30.43], [-4.23, 6.89, 29.91], [-2.69, 5.99, 29.07], [-4.12, 0.78, 28.14], [-2.58, 3.25, 41.14], [-4.21, 3.82, 40.19], [-2.58, 4.74, 39.36], [-4.21, 2.54, 38.78], [-2.58, 1.68, 37.96], [-4.21, 5.23, 37.11], [-2.58, 3.03, 36.55], [-4.21, 3.87, 35.71], [-2.58, 4.7, 34.87], [-4.2, 2.51, 34.31], [-2.58, 1.67, 33.48], [-4.21, 5.22, 32.65], [-2.58, 3.02, 32.09], [-4.22, 3.85, 31.25], [-2.58, 4.72, 30.51], [-4.18, 2.51, 29.82], [-2.52, 1.66, 29.01], [-4.29, 5.01, 28.46], [-5.84, 7.64, 41.14], [-7.47, 8.21, 40.19], [-5.84, 0.35, 39.36], [-7.46, 6.94, 38.78], [-5.83, 6.07, 37.96], [-7.46, 0.84, 37.11], [-5.83, 7.43, 36.55], [-7.46, 8.26, 35.71], [-5.83, 0.31, 34.87], [-7.46, 6.9, 34.31], [-5.84, 6.07, 33.48], [-7.46, 0.83, 32.64], [-5.84, 7.43, 32.06], [-7.46, 8.27, 31.2], [-5.8, 0.36, 30.41], [-7.49, 6.98, 29.72], [-5.78, 6.11, 28.98], [-6.57, 2.63, 27.44], [-5.84, 3.25, 41.14], [-7.47, 3.82, 40.19], [-5.84, 4.74, 39.36], [-7.46, 2.54, 38.78], [-5.83, 1.68, 37.96], [-7.46, 5.23, 37.11], [-5.83, 3.03, 36.55], [-7.46, 3.87, 35.71], [-5.83, 4.7, 34.87], [-7.46, 2.51, 34.31], [-5.84, 1.67, 33.48], [-7.47, 5.24, 32.65], [-5.84, 3.03, 32.08], [-7.46, 3.89, 31.26], [-5.87, 4.73, 30.43], [-7.43, 2.54, 29.86], [-5.88, 1.72, 28.99], [-7.5, 5.16, 28.15]], "largest_force_eV_per_A": 0.07}, "notes_on_the_results": {"warnings": ["The slab of SiO₂ carries a field. The values are less sure for that.", "Alone, the slab of SiO₂ has states deep in its gap, as a face that isn't fully reconstructed does. Its bare levels, the dipole and the work may therefore be far from a real surface's, and so may the line-up where the crystals hardly bond.", "The joined cell has rearranged, moving an atom of O in SiO₂ by 2.8 Å and an atom of O in IrO₂ by 2.1 Å, and another search could end elsewhere.", "The crystals have begun to react or mix, and the values include that. These atoms have lost at least half of their shortest bonds to their own crystal, and are bonded to the other: 1 O of IrO₂ (from Ir to Si).", "Alone, the slab of SiO₂ has rearranged, moving an atom of O by 3.2 Å. Its bare levels are that slab's, and the work is measured against it.", "The method joins the film to the table's slab again only where under 0.5 J/m² of work is left, so this joined cell is the search's own, and may not be the lowest. A lower one would have a higher work, and could have another line-up and dipole.", "The comparison with measurements had each search's own bare slabs and joined cell, so it doesn't test a work that is found this way."], "why_null": "Values of electron_barrier_eV, hole_barrier_eV and other_endings that aren't known to be sound are left out."}, "run_times": ["structure search with the learned potential PET-MAD and D3 (228 atoms): 727 s on 16 vCPUs (AMD EPYC).", "r²SCAN+rVV10 potentials and edges of a bulk crystal in our DFT code (6 atoms): 6 s on 16 vCPUs (AMD EPYC).", "HSE06 band edges of a bulk crystal in our DFT code (6 atoms): 8 s on 16 vCPUs (AMD EPYC).", "r²SCAN+rVV10 relaxation of a slab in our DFT code, 5 runs (108 to 228 atoms): 92 to 483 s each on 16 vCPUs (AMD EPYC).", "r²SCAN+rVV10 single point of a slab in our DFT code, 2 runs (228 atoms): 298 to 401 s each on 60 vCPUs (AMD EPYC).", "r²SCAN+rVV10 single point of a slab in our DFT code, 3 runs (108 to 120 atoms): 69 to 195 s each on 16 vCPUs (AMD EPYC).", "r²SCAN+rVV10 single point of the table's slab in our DFT code (120 atoms): 99 s on 16 vCPUs (Intel Xeon).", "HSE06 band edges of SiO₂, at listed points and over the zone, in our DFT code (6 atoms): 9 s on 16 vCPUs (AMD EPYC)."]}